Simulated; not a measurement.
{"formula": "GaNb3(PO4)6", "space_group": "R3", "property": "orbital make-up of the electronic states", "method": {"name": "r²SCAN, with Löwdin's projections of the states", "program": "our DFT code", "known_error": "In our tests on 61 crystals, our DFT code and VASP agreed within 0.05 eV on a centre and 1 point on a share nine times in ten, but another choice of orbitals often changes a share by 10 to 60% of itself, and typically moves a centre by 0.1 eV, or by 0.3 for an early metal's d and 0.7 for a metal's p."}, "notes": ["Our DFT code projects the states on free atoms' orbitals, made orthogonal by Löwdin's method, and our own script averages over energy, so counts and shares are approximate.", "A shell's centre is the mean energy of the middle 80% of its filled states, over all its element's atoms, and its marks are the means around their 10% and 90% points. Its count includes its share of the bonds, so a formally empty shell has one too.", "What a shell has below the lowest energy that is counted, as in the 2s bands of N, O and F, is left out, so its count can be short.", "Energies are from the valence-band top, and states are counted down to −12 eV, or −17 for Ga 4s. A shell may have gaps between its marks, so its centre is a mean and needn't be a level. Weight in a distant band can pull a mark far out, and the centre too.", "The shares of the highest filled and the lowest empty state are means over any states that are degenerate with them. Those within 0.3 eV can differ, since a flatter band nearby can outweigh that state.", "The rest of the states lies in shells that aren't named, such as most elements' outer s, or in no orbital, as between the atoms. Most metals' empty p shells aren't projected on, so their neighbours' counts and shares take in part of that weight.", "The remaining notes are on the crystal's structure and ground state.", "In a wide-gap oxide of Ti, V, Nb, Ta, Mo or W, the gap in r²SCAN is typically 0 to 15% below the measured edge of absorption, by our tests."], "values": {"filled_shells": {"Ga 4s": {"electrons_per_atom": 0.5, "centre_eV": -7.69, "lower_mark_eV": -9.1, "upper_mark_eV": -5.0}, "Ga 4p": {"electrons_per_atom": 0.8, "centre_eV": -5.19, "lower_mark_eV": -7.6, "upper_mark_eV": -2.3}, "Nb 4d": {"electrons_per_atom": 2.5, "centre_eV": -4.61, "lower_mark_eV": -8.3, "upper_mark_eV": -1.8}, "P 3p": {"electrons_per_atom": 1.0, "centre_eV": -5.14, "lower_mark_eV": -7.0, "upper_mark_eV": -2.1}, "O 2p": {"electrons_per_atom": 5.0, "centre_eV": -2.88, "lower_mark_eV": -6.7, "upper_mark_eV": -0.5}}, "shares_within_0.3_eV_of_the_valence_band_top_percent": {"O 2p": 98, "P 3p": 1, "the rest": 1}, "shares_within_0.3_eV_of_the_conduction_band_bottom_percent": {"Nb 4d": 69, "O 2p": 20, "P 3p": 5, "the rest": 7}, "shares_of_the_highest_filled_state_percent": {"O 2p": 98, "the rest": 1}, "shares_of_the_lowest_empty_state_percent": {"Nb 4d": 70, "O 2p": 16, "P 3p": 7, "the rest": 7}}, "structure": {"cell": {"a": 8.607, "c": 22.185}, "sites": [["Ga", "3a", 0, 0, 0.0011], ["Nb", "3a", 0, 0, 0.2181], ["Nb", "3a", 0, 0, 0.4997], ["Nb", "3a", 0, 0, 0.7156], ["P", "9b", 0.0045, 0.726, 0.1054], ["P", "9b", 0.0101, 0.2917, 0.6089], ["O", "9b", 0.0127, 0.1936, 0.2665], ["O", "9b", 0.0191, 0.1938, 0.552], ["O", "9b", 0.0463, 0.8364, 0.7629], ["O", "9b", 0.0541, 0.8468, 0.052], ["O", "9b", 0.1551, 0.682, 0.117], ["O", "9b", 0.1614, 0.6882, 0.8304], ["O", "9b", 0.1718, 0.465, 0.3292], ["O", "9b", 0.182, 0.4631, 0.6169]], "relaxed_in": "r²SCAN", "starting_structure": "a guess, made by putting other elements into another crystal's structure, and relaxing or resizing it with learned potentials"}, "ground_state": {"method": "r²SCAN", "program": "our DFT code", "energy_above_hull_meV_per_atom": 0, "magnetic_order": "none"}, "run_times": {"this_property": ["Our DFT code, r²SCAN single point with density of states (34 atoms, 4×4×4 k-mesh, 8×8×8 k-mesh for the density of states): 75 s on 16 vCPUs (AMD EPYC)."]}}